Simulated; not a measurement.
{"formula": "La4Ni2Ga5", "space_group": "P2/m", "property": "orbital make-up of the electronic states", "method": {"name": "r²SCAN, with Löwdin's projections of the states", "program": "our DFT code", "known_error": "In our tests on 61 crystals, our DFT code and VASP agreed within 0.05 eV on a centre and 1 point on a share nine times in ten, but another choice of orbitals often changes a share by 10 to 60% of itself, and typically moves a centre by 0.1 eV, or by 0.3 for an early metal's d and 0.7 for a metal's p."}, "notes": ["Our DFT code projects the states on free atoms' orbitals, made orthogonal by Löwdin's method, and our own script averages over energy, so counts and shares are approximate.", "A shell's centre is the mean energy of the middle 80% of its filled states, over all its element's atoms, and its marks are the means around their 10% and 90% points. Its count includes its share of the bonds, so a formally empty shell has one too.", "Energies are from the Fermi level, and states are counted down to −12 eV, or −17 for La 5d, Ga 4s and Ga 4p. A shell may have gaps between its marks, so its centre is a mean and needn't be a level. Weight in a distant band can pull a mark far out, and the centre too.", "Densities of states are of both spins, and are converged to about 5%, except beside narrow peaks and in dips. Those at the Fermi level are averaged over about 0.1 eV, so beside a steep edge they take in its tail.", "The rest of the states lies in shells that aren't named, such as most elements' outer s, or in no orbital, as between the atoms. Most metals' empty p shells aren't projected on, so their neighbours' counts and shares take in part of that weight.", "The d shell of La is wide enough to take in part of the neighbours' states, so its weight in the filled states and at the Fermi level can be too high.", "The f shell of La is empty in the free atom, so its count is mixed in from other states, and its weight in the filled states and at the Fermi level depends much on the projection."], "caution": "The crystal's structure or ground state is in some doubt; see the notes after the results.", "values": {"filled_shells": {"La 5d": {"electrons_per_atom": 2.2, "centre_eV": -1.9, "lower_mark_eV": -6.0, "upper_mark_eV": -0.3}, "La 4f": {"electrons_per_atom": 0.2, "centre_eV": -1.28, "lower_mark_eV": -3.8, "upper_mark_eV": -0.2}, "Ni 3d": {"electrons_per_atom": 8.9, "centre_eV": -1.91, "lower_mark_eV": -2.6, "upper_mark_eV": -0.9}, "Ga 4s": {"electrons_per_atom": 1.1, "centre_eV": -6.22, "lower_mark_eV": -7.8, "upper_mark_eV": -3.0}, "Ga 4p": {"electrons_per_atom": 2.1, "centre_eV": -2.01, "lower_mark_eV": -5.7, "upper_mark_eV": -0.4}}, "states_at_the_fermi_level_per_eV_per_atom": 0.85, "mean_states_per_eV_per_atom_in_ranges_from_the_fermi_level": {"−1.5 to 0 eV": 0.86, "−0.3 to 0 eV": 0.71, "0 to 0.3 eV": 0.86, "0 to 1.5 eV": 0.69}, "shares_at_the_fermi_level_percent": {"La 5d": 43, "Ga 4p": 32, "Ni 3d": 13, "La 4f": 4, "Ga 4s": 2, "the rest": 6}, "states_at_the_fermi_level_per_eV_per_atom_of_its_element": {"La 5d": 1.0, "La 4f": 0.1, "Ni 3d": 0.62, "Ga 4s": 0.029, "Ga 4p": 0.59}}, "structure": {"cell": {"a": 6.66, "b": 4.444, "c": 8.744, "beta": 86.47}, "sites": [["La", "2m", 0.2298, 0, 0.6422], ["La", "2m", 0.2899, 0, 0.1531], ["Ni", "2n", 0.4914, 0.5, 0.369], ["Ga", "1b", 0, 0.5, 0], ["Ga", "2n", 0.1344, 0.5, 0.3892], ["Ga", "2n", 0.3639, 0.5, 0.8887]], "relaxed_in": "r²SCAN", "starting_structure": "a guess, made by putting other elements into a known structure and scaling its cell"}, "ground_state": {"method": "r²SCAN", "program": "our DFT code", "energy_above_hull_meV_per_atom": 163, "magnetic_order": "none"}, "notes_on_the_results": {"notes": ["Within 1.5 eV of the Fermi level the density of states, per eV and atom and averaged over about 0.1 eV, is highest (1.23) at the lower end of that range. Within 1.5 eV of the Fermi level it is lowest (0.47) at +0.45 eV.", "The remaining notes are on the crystal's structure and ground state.", "The crystal's relaxation moved far from the starting structure."]}, "run_times": {"this_property": ["Our DFT code, r²SCAN single point with density of states (11 atoms, 192 k-points, 1,200-point k-mesh for the density of states): 56 s on 16 vCPUs (AMD EPYC)."]}}